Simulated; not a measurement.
{"formula": "Ca2AgGeSi2", "space_group": "Fmmm", "property": "plasma frequency and Fermi velocity", "method": {"name": "r²SCAN", "program": "The DFT code and BoltzTraP2 26.3.1", "known_error": "In our tests on 28 metals, its plasma frequencies missed the measured ones by 13% in the median and were mostly too high, most of all in the magnets Fe and FeSn, at 1.7 and 2.6 times the measured."}, "notes": ["BoltzTraP2 interpolated the bands from 152 irreducible k-points. The sums over the Fermi surface are at 300 K, without spin–orbit coupling. The plasma frequency is Drude's, unscreened. All electrons are taken to have one mean free path λ, which isn't calculated. Correlations that make electrons heavier are left out."], "values": {"plasma_frequency_eV": 1.95, "rms_fermi_velocity_1e5_m_per_s": 4.89, "resistivity_times_mean_free_path_1e-16_ohm_m2": 65.5, "lowest_plasma_frequency_eV": 1.64, "highest_plasma_frequency_eV": 2.4, "resistivity_times_mean_free_path_along_best_axis_1e-16_ohm_m2": 45.0, "resistivity_times_mean_free_path_along_worst_axis_1e-16_ohm_m2": 98.8}, "structure": {"cell": {"a": 8.377, "b": 8.659, "c": 14.475}, "sites": [["Ca", "8f", 0.25, 0.25, 0.25], ["Ca", "8h", 0, 0.2462, 0], ["Ag", "8i", 0, 0, 0.3371], ["Ge", "8i", 0, 0, 0.1625], ["Si", "16n", 0.2533, 0, 0.42]], "relaxed_in": "r²SCAN", "starting_structure": "a guess, made by putting other elements into a known structure and scaling its cell"}, "ground_state": {"method": "r²SCAN", "program": "dft", "energy_above_hull_meV_per_atom": 1, "magnetic_order": "none"}, "notes_on_the_results": {"notes": ["The plasma frequency is 2.40 eV along a, 1.72 along c and 1.64 along b, with a root mean square of 1.95. On their own k-mesh, these sums have 0.13 states per eV and atom at the Fermi level.", "The resistivity times λ is 45.0 × 10⁻¹⁶ Ω m² along a, 74.4 along c and 98.8 along b, with a harmonic mean of 65.5."]}, "run_times": {"this_property": ["r²SCAN single point with band energies, 3 runs (12 atoms, 192 k-points): from 10 s (bands at 62 k-points) to 24 s (bands at 320 k-points) on 16 vCPUs (AMD EPYC), summing to 46 s.", "BoltzTraP2, band interpolation and Boltzmann transport, 2 runs (12 atoms, 5 bands): 3 s (62 irreducible k-points) and 4 s (152 irreducible k-points) on 4 vCPUs (AMD EPYC).", "Together these used 13 vCPU-minutes."]}}